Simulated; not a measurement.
{"subject": "Diffusion of Mg along the Σ5 (210)[001] symmetric tilt boundary of Cu (fcc)", "series": ["Solutes and the host's own atoms diffusing along the Σ5 (210)[001] symmetric tilt boundary of Cu (fcc), in which the moving element changes", "Diffusion of Mg along grain boundaries of Cu (fcc), in which the boundary changes", "Diffusion of Mg along the Σ5 (210)[001] symmetric tilt boundary of metals, in which the host changes"], "method": "Plane-wave PAW r²SCAN, at a cutoff of 450 eV, with no spin–orbit coupling, zero-point energy, tunnelling or entropy. The periodic cell has 180 sites and one defect, 8.8 Å from its images. Its size is fixed, as are the atoms at its second boundary, 12.3 Å away. The perfect crystal's cell has 108 sites, and meshes that are about as dense. A learned potential proposed the defect's forms and the hops between them, some of several atoms at once, within about 4.5 Å of the boundary. An optimiser of ours then relaxed on r²SCAN's forces the forms that might be lowest, and the forms and saddles of the lowest routes, aiming at 0.03 eV/Å, on 4 k-points and with a Gaussian smearing of 0.25 eV. Those runs had no spin. It passed by those of the host's hops that the potential, corrected by the case's DFT results, put about 0.3 eV or more under their route's top. Hops in which atoms pass from site to site in a ring round the cell were left out. Each relaxed hop was traced from end to end, in steps that move no atom by more than about 1 Å, so a short one may have no points but its ends and its top. No frequencies were calculated. Each energy is a single point on 27 k-points, with a search for lower electronic states, extrapolated from a smearing of 0.15 eV. There the program solves a few k-points and interpolates to the rest, and the search's trials take a coarser mesh. The other methods are such single points on r²SCAN's deciding structures, on 27 k-points, scaled to their own volume of Cu: PBEsol (360 eV, lengths × 0.9964) and RPBE (360 eV, lengths × 1.0269). Lengths, charges and moments are r²SCAN's. A route is a chain of hops that carries Mg on without end, at least partly along the named direction, and its migration barrier is its highest point over that defect's lowest form. A guest and its vacancy or extra atom travel together, within about half the cell's width, so routes on which they part are left out. Each activation energy counts from the lowest state in its own cell, so where the boundary binds the mover it can have a higher one than the crystal and still carry more. An activation energy adds the cost of forming that defect from the lowest state of Mg in the same cell, with the host's atoms taken from or given to the perfect crystal.", "known_errors": "In random cases without a gap, a second search, twice as hard and on another potential, changed the easiest direction's value by 0.03 eV on average (2% of the mean value), and by over 0.1 eV in 4 of 32, and the other direction's by 0.02 eV on average (1% of the mean value), and by over 0.1 eV in 3 of 32. In tests, mostly of metals' grain boundaries, a new search in a cell of about twice the area changed the easiest direction's value by 0.15 eV on average (8% of the mean value), and by over 0.1 eV in 7 of 12, and the other direction's by 0.13 eV on average (6% of the mean value), and by over 0.1 eV in 3 of 11. One ordered boundary or interface at 0 K isn't a real one, which is more disordered and has many routes.", "lab_check": "This sort missed its lab check, of activation energies in metals. Differences between guests in one metal were off by 0.41 eV, or 148% of their measured size. Differences between metals' self-diffusion were off by 0.50 eV, or 54% of their measured size. Most guests' measurements are of the triple product, which includes segregation, and were compared with the route's top over the guest in the perfect crystal. The median of three of our higher-energy boundaries stood for a polycrystal. Each was taken in its easiest direction, though a real polycrystal needs the harder ones too.", "clean_boundary": {"method": "r²SCAN", "crystal": "fcc", "sigma": 5, "disorientation_deg": 36.87, "energy_J_m2": 0.999, "excess_volume_A": 0.35, "work_of_separation_J_m2": 2.86, "roomiest_hole_radius_A": 2.02, "roomiest_hole_radius_in_the_bulk_A": 1.79, "repeat_in_coincidence_cells": 1, "found_by": "A search of 1,082 trials on interatomic potentials, ranked by the learned PET-MAD, varied the grains' slide, the boundary's number of atoms and its repeat, at the crystal's composition. r²SCAN relaxed the lowest candidates, and this is the lowest of those that ended soundly, or the simplest that ties with it."}, "doubts": ["Some of these results are doubtful; see the notes after them."], "in_the_perfect_crystal": [{"defect": "Mg on a site", "searched": {"PET-MAD": {"starts": 5, "forms": 1}, "r²SCAN": {"forms": 1}}, "forms": [{"form": "A", "Mg": {"neighbours_A": {"Cu": [2.58, 2.58, 2.58, 2.58, 2.58, 2.58, 2.58, 2.58, 2.58, 2.58, 2.58, 2.58]}, "next_atom_beyond_those_A": 3.57, "Voronoi_volume_A3": 12.2, "from_the_nearest_Cu_site_A": 0.0, "Bader_charge_e": 1.59}, "over_the_lowest_form_eV": {"r²SCAN": 0.0}}], "lowest_form_over_the_lowest_state_of_Mg_here_eV": {"r²SCAN": 0.0, "PBEsol": 0.0, "RPBE": 0.0}}, {"defect": "Mg in place of Cu, with one Cu vacancy", "searched": {"PET-MAD": {"starts": 20, "forms": 6, "paths": 9}, "r²SCAN": {"forms": 2, "paths": 2, "further_tops_looked_at": 1}}, "forms": [{"form": "A", "Mg": {"neighbours_A": {"Cu": [2.53, 2.53, 2.53, 2.53, 2.57, 2.57, 2.66, 2.66, 2.66, 2.66, 2.74]}, "next_atom_beyond_those_A": 3.36, "Voronoi_volume_A3": 13.7, "from_the_nearest_Cu_site_A": 0.22, "Bader_charge_e": 1.58}, "emptiest_Cu_site_before_it_was_emptied": {"neighbours_A": {"Cu": [2.53, 2.53, 2.53, 2.53, 2.53, 2.53, 2.53, 2.53, 2.53, 2.53, 2.53, 2.53]}, "next_atom_beyond_those_A": 3.58, "Voronoi_volume_A3": 11.4}, "nearest_atom_to_that_site_now_A": 2.31, "Mg_to_that_A": 2.31, "over_the_lowest_form_eV": {"r²SCAN": 0.0}}, {"form": "B", "Mg": {"neighbours_A": {"Cu": [2.57, 2.58, 2.58, 2.58, 2.58, 2.58, 2.58, 2.59, 2.59, 2.59, 2.59, 2.59]}, "next_atom_beyond_those_A": 3.55, "Voronoi_volume_A3": 12.2, "from_the_nearest_Cu_site_A": 0.02, "Bader_charge_e": 1.59}, "emptiest_Cu_site_before_it_was_emptied": {"neighbours_A": {"Cu": [2.53, 2.53, 2.53, 2.53, 2.53, 2.53, 2.53, 2.53, 2.53, 2.53, 2.53, 2.53]}, "next_atom_beyond_those_A": 3.58, "Voronoi_volume_A3": 11.4}, "nearest_atom_to_that_site_now_A": 2.46, "Mg_to_that_A": 4.36, "over_the_lowest_form_eV": {"r²SCAN": 0.14}}], "lowest_form_over_the_lowest_state_of_Mg_here_eV": {"r²SCAN": 1.02, "PBEsol": 1.09, "RPBE": 0.89}, "main_hops": [{"hop": 1, "between_forms": ["A", "A"], "atoms_that_move_A": [["Mg", 2.08]], "Mg_at_the_top": {"neighbours_A": {"Cu": [2.42, 2.42, 2.42, 2.42, 2.77, 2.77, 2.77, 2.77]}, "next_atom_beyond_those_A": 3.29, "Voronoi_volume_A3": 15.1, "Bader_charge_e": 1.58}, "top_over_its_two_ends_eV": {"r²SCAN": [0.35, 0.35]}, "top_over_the_lowest_form_eV": {"r²SCAN": 0.35}}, {"hop": 2, "between_forms": ["A", "B"], "atoms_that_move_A": [["Cu", 2.44]], "Cu_at_the_top": {"neighbours_A": {"Cu": [2.33, 2.34, 2.34, 2.34]}, "next_atom_beyond_those_A": 2.7, "Voronoi_volume_A3": 14.4, "Bader_charge_e": 0.04}, "top_over_its_two_ends_eV": {"r²SCAN": [0.77, 0.63]}, "top_over_the_lowest_form_eV": {"r²SCAN": 0.77}}], "lowest_route_in_any_direction": {"hops_in_a_repeat": 7, "repeat_A": 2.53, "highest_hop": 2, "migration_barrier_eV": {"r²SCAN": 0.77, "PBEsol": 0.79, "RPBE": 0.66}}}, {"defect": "Mg as an interstitial, or on a site beside an interstitial Cu atom", "not_calculated": "The learned potential put this defect's forms, and any routes that it found, over 1 eV above another's."}], "at_the_boundary": [{"defect": "Mg on a site", "searched": {"PET-MAD": {"starts": 22, "forms": 6}, "r²SCAN": {"forms": 2}}, "forms": [{"form": "A", "Mg": {"height_A": 0.0, "neighbours_A": {"Cu": [2.67, 2.67, 2.67, 2.67, 2.69, 2.69, 2.69, 2.7, 2.7, 2.7, 2.76, 2.76]}, "next_atom_beyond_those_A": 3.48, "Voronoi_volume_A3": 14.4, "from_the_nearest_Cu_site_A": 0.01, "Bader_charge_e": 1.58}, "over_the_lowest_form_eV": {"r²SCAN": 0.0}}, {"form": "B", "Mg": {"height_A": 1.29, "neighbours_A": {"Cu": [2.52, 2.53, 2.58, 2.62, 2.63, 2.68, 2.76, 2.76, 2.86, 2.86, 2.99, 2.99, 3.17, 3.22, 3.22]}, "next_atom_beyond_those_A": 3.57, "Voronoi_volume_A3": 14.2, "from_the_nearest_Cu_site_A": 0.43, "Bader_charge_e": 1.6}, "over_the_lowest_form_eV": {"r²SCAN": 0.1}}], "lowest_form_over_the_lowest_state_of_Mg_here_eV": {"r²SCAN": 0.12, "PBEsol": 0.16, "RPBE": 0.1}}, {"defect": "Mg in place of Cu, with one Cu vacancy", "searched": {"PET-MAD": {"starts": 219, "forms": 161, "paths": 153}, "r²SCAN": {"forms": 7, "paths": 6, "further_tops_looked_at": 5}}, "forms": [{"form": "A", "Mg": {"height_A": 0.0, "neighbours_A": {"Cu": [2.65, 2.66, 2.69, 2.82, 2.82, 2.83, 2.84, 2.85, 2.85, 3.1, 3.1, 3.1, 3.11, 3.33, 3.33]}, "next_atom_beyond_those_A": 3.72, "Voronoi_volume_A3": 16.2, "from_the_nearest_Cu_site_A": 1.13, "Bader_charge_e": 1.59}, "emptiest_Cu_site_before_it_was_emptied": {"height_A": 1.13, "neighbours_A": {"Cu": [2.27, 2.4, 2.44, 2.44, 2.45, 2.45, 2.47, 2.62, 2.62, 2.7]}, "next_atom_beyond_those_A": 3.44, "Voronoi_volume_A3": 11.8}, "nearest_atom_to_that_site_now_A": 1.14, "Mg_to_that_A": 1.14, "over_the_lowest_form_eV": {"r²SCAN": 0.0}}, {"form": "B", "Mg": {"height_A": 1.26, "neighbours_A": {"Cu": [2.58, 2.6, 2.63, 2.65, 2.66, 2.75, 2.8, 2.82, 2.89, 2.97, 2.97, 3.05, 3.22, 3.24]}, "next_atom_beyond_those_A": 3.33, "Voronoi_volume_A3": 15.2, "from_the_nearest_Cu_site_A": 0.44, "Bader_charge_e": 1.59}, "emptiest_Cu_site_before_it_was_emptied": {"height_A": 1.13, "neighbours_A": {"Cu": [2.27, 2.4, 2.44, 2.44, 2.45, 2.45, 2.47, 2.62, 2.62, 2.7]}, "next_atom_beyond_those_A": 3.44, "Voronoi_volume_A3": 11.8}, "nearest_atom_to_that_site_now_A": 1.73, "Mg_to_that_A": 2.55, "host_atoms_well_off_their_sites": 1, "over_the_lowest_form_eV": {"r²SCAN": 0.46}}, {"form": "C", "Mg": {"height_A": 1.03, "neighbours_A": {"Cu": [2.33, 2.49, 2.49, 2.56, 2.59, 2.6, 2.67, 2.68, 2.7, 2.7]}, "next_atom_beyond_those_A": 3.32, "Voronoi_volume_A3": 13.2, "from_the_nearest_Cu_site_A": 0.19, "Bader_charge_e": 1.56}, "emptiest_Cu_site_before_it_was_emptied": {"height_A": 1.13, "neighbours_A": {"Cu": [2.27, 2.4, 2.44, 2.44, 2.45, 2.45, 2.47, 2.62, 2.62, 2.7]}, "next_atom_beyond_those_A": 3.44, "Voronoi_volume_A3": 11.8}, "nearest_atom_to_that_site_now_A": 1.64, "Mg_to_that_A": 4.24, "over_the_lowest_form_eV": {"r²SCAN": 1.18}}], "lowest_form_over_the_lowest_state_of_Mg_here_eV": {"r²SCAN": 0.0, "PBEsol": 0.0, "RPBE": 0.0}, "main_hops": [{"hop": 1, "between_forms": ["one that isn't listed", "one that isn't listed"], "atoms_that_move_A": [["Cu", 2.44], ["Mg", 2.0]], "Mg_at_the_top": {"height_A": 1.12, "neighbours_A": {"Cu": [2.35, 2.45, 2.52, 2.53, 2.61, 2.63, 2.66, 2.67, 2.79, 2.82]}, "next_atom_beyond_those_A": 3.16, "Voronoi_volume_A3": 13.4, "Bader_charge_e": 1.56}, "top_over_the_lowest_form_eV": {"r²SCAN": 1.31}}, {"hop": 2, "between_forms": ["B", "C"], "atoms_that_move_A": [["Mg", 2.66], ["Cu", 2.59], ["Cu", 1.07]], "Mg_at_the_top": {"height_A": 1.21, "neighbours_A": {"Cu": [2.41, 2.45, 2.47, 2.52, 2.55, 2.63, 2.63]}, "next_atom_beyond_those_A": 2.9, "Voronoi_volume_A3": 13.8, "Bader_charge_e": 1.56}, "top_over_its_two_ends_eV": {"r²SCAN": [0.87, 0.15]}, "top_over_the_lowest_form_eV": {"r²SCAN": 1.33}}], "lowest_route_along_[001]": {"highest_hop": 2, "migration_barrier_eV": {"r²SCAN": 1.33, "PBEsol": 1.39, "RPBE": 1.13}}, "lowest_route_along_[1-20]": {"highest_hop": 2, "migration_barrier_eV": {"r²SCAN": 1.33, "PBEsol": 1.39, "RPBE": 1.13}}}, {"defect": "Mg as an interstitial, or on a site beside an interstitial Cu atom", "searched": {"PET-MAD": {"starts": 146, "forms": 41, "paths": 297}, "r²SCAN": {"forms": 17, "paths": 16, "further_tops_looked_at": 9}}, "forms": [{"form": "A", "Mg": {"height_A": 0.0, "neighbours_A": {"Cu": [2.66, 2.66, 2.67, 2.69, 2.69, 2.74, 2.74, 2.74, 2.74, 2.79, 2.79, 2.82, 2.82]}, "next_atom_beyond_those_A": 3.47, "Voronoi_volume_A3": 14.6, "from_the_nearest_Cu_site_A": 0.04, "Bader_charge_e": 1.6}, "Cu_atom_farthest_off_a_site": {"height_A": 0.0, "neighbours_A": {"Cu": [2.29, 2.29, 2.34, 2.34, 2.35, 2.36, 2.36, 2.57, 2.84, 2.85], "Mg": [2.67]}, "next_atom_beyond_those_A": 3.67, "Voronoi_volume_A3": 10.5, "from_the_nearest_Cu_site_A": 2.0}, "Mg_to_that_A": 2.67, "host_atoms_well_off_their_sites": 1, "over_the_lowest_form_eV": {"r²SCAN": 0.0}}, {"form": "B", "Mg": {"height_A": 0.0, "neighbours_A": {"Cu": [2.66, 2.66, 2.66, 2.68, 2.69, 2.73, 2.73, 2.75, 2.75, 2.79, 2.79, 2.82, 2.82]}, "next_atom_beyond_those_A": 3.49, "Voronoi_volume_A3": 14.5, "from_the_nearest_Cu_site_A": 0.04, "Bader_charge_e": 1.6}, "Cu_atom_farthest_off_a_site": {"height_A": 0.0, "neighbours_A": {"Cu": [2.29, 2.29, 2.34, 2.34, 2.35, 2.36, 2.36, 2.58, 2.85, 2.85], "Mg": [2.66]}, "next_atom_beyond_those_A": 3.66, "Voronoi_volume_A3": 10.5, "from_the_nearest_Cu_site_A": 2.01}, "Mg_to_that_A": 2.66, "host_atoms_well_off_their_sites": 1, "over_the_lowest_form_eV": {"r²SCAN": 0.02}}, {"form": "C", "Mg": {"height_A": 1.05, "neighbours_A": {"Cu": [2.4, 2.45, 2.45, 2.47, 2.56, 2.58, 2.63, 2.67, 2.72, 2.84, 2.94]}, "next_atom_beyond_those_A": 3.2, "Voronoi_volume_A3": 13.0, "from_the_nearest_Cu_site_A": 0.33, "Bader_charge_e": 1.57}, "Cu_atom_farthest_off_a_site": {"height_A": 0.02, "neighbours_A": {"Cu": [2.25, 2.26, 2.35, 2.36, 2.37, 2.42, 2.53, 2.57], "Mg": [2.45]}, "next_atom_beyond_those_A": 2.94, "Voronoi_volume_A3": 10.7, "from_the_nearest_Cu_site_A": 1.91}, "Mg_to_that_A": 2.45, "host_atoms_well_off_their_sites": 1, "over_the_lowest_form_eV": {"r²SCAN": 0.74}}, {"form": "D", "Mg": {"height_A": 1.91, "neighbours_A": {"Cu": [2.33, 2.5, 2.51, 2.51, 2.52, 2.58, 2.59, 2.63, 2.72, 2.72, 2.77, 2.77]}, "next_atom_beyond_those_A": 3.44, "Voronoi_volume_A3": 12.3, "from_the_nearest_Cu_site_A": 0.24, "Bader_charge_e": 1.58}, "Cu_atom_farthest_off_a_site": {"height_A": 0.09, "neighbours_A": {"Cu": [2.26, 2.32, 2.32, 2.33, 2.37, 2.37, 2.64, 2.65, 2.74, 2.94], "Mg": [2.33]}, "next_atom_beyond_those_A": 3.64, "Voronoi_volume_A3": 10.5, "from_the_nearest_Cu_site_A": 1.96}, "Mg_to_that_A": 2.33, "host_atoms_well_off_their_sites": 1, "over_the_lowest_form_eV": {"r²SCAN": 0.78}}, {"form": "E", "Mg": {"height_A": 0.08, "neighbours_A": {"Cu": [2.48, 2.54, 2.59, 2.64, 2.68, 2.74, 2.76, 2.78, 2.81, 2.86, 2.88, 2.9]}, "next_atom_beyond_those_A": 3.14, "Voronoi_volume_A3": 14.7, "from_the_nearest_Cu_site_A": 0.44, "Bader_charge_e": 1.58}, "Cu_atom_farthest_off_a_site": {"height_A": 0.05, "neighbours_A": {"Cu": [2.26, 2.27, 2.34, 2.36, 2.38, 2.38, 2.47, 2.52], "Mg": [2.48]}, "next_atom_beyond_those_A": 2.8, "Voronoi_volume_A3": 10.5, "from_the_nearest_Cu_site_A": 1.94}, "Mg_to_that_A": 2.48, "host_atoms_well_off_their_sites": 2, "over_the_lowest_form_eV": {"r²SCAN": 1.03}}], "lowest_form_over_the_lowest_state_of_Mg_here_eV": {"r²SCAN": 0.29, "PBEsol": 0.33, "RPBE": 0.25}, "main_hops": [{"hop": 1, "between_forms": ["one that isn't listed", "B"], "atoms_that_move_A": [["Cu", 2.55], ["Cu", 2.09]], "Cu_at_the_top": {"height_A": 1.75, "neighbours_A": {"Cu": [2.28, 2.3, 2.35, 2.48, 2.57, 2.75], "Mg": [2.6]}, "next_atom_beyond_those_A": 2.86, "Voronoi_volume_A3": 13.3, "Bader_charge_e": -0.13}, "top_over_the_lowest_form_eV": {"r²SCAN": 1.1}}, {"hop": 2, "between_forms": ["one that isn't listed", "A"], "atoms_that_move_A": [["Cu", 2.49], ["Cu", 2.08]], "Cu_at_the_top": {"height_A": 1.75, "neighbours_A": {"Cu": [2.29, 2.29, 2.36, 2.46, 2.58, 2.74, 2.85], "Mg": [2.62]}, "next_atom_beyond_those_A": 2.91, "Voronoi_volume_A3": 13.4, "Bader_charge_e": -0.13}, "top_over_the_lowest_form_eV": {"r²SCAN": 1.16}}, {"hop": 3, "between_forms": ["one that isn't listed", "one that isn't listed"], "atoms_that_move_A": [["Cu", 1.89], ["Cu", 1.81], ["Mg", 1.63]], "Mg_at_the_top": {"height_A": 0.0, "neighbours_A": {"Cu": [2.65, 2.77, 2.78, 2.78, 2.79, 2.79, 2.79, 2.8, 2.88, 2.88, 2.89]}, "next_atom_beyond_those_A": 3.27, "Voronoi_volume_A3": 16.5, "Bader_charge_e": 1.57}, "top_over_the_lowest_form_eV": {"r²SCAN": 1.16}}, {"hop": 4, "between_forms": ["D", "C"], "atoms_that_move_A": [["Mg", 2.51], ["Cu", 2.24], ["Cu", 2.09]], "Mg_at_the_top": {"height_A": 1.73, "neighbours_A": {"Cu": [2.36, 2.46, 2.5, 2.55, 2.63, 2.69, 2.74, 2.77, 2.77, 2.79, 2.88, 2.94]}, "next_atom_beyond_those_A": 3.09, "Voronoi_volume_A3": 13.3, "Bader_charge_e": 1.58}, "top_over_its_two_ends_eV": {"r²SCAN": [0.41, 0.45]}, "top_over_the_lowest_form_eV": {"r²SCAN": 1.19}}, {"hop": 5, "between_forms": ["C", "E"], "atoms_that_move_A": [["Mg", 2.29], ["Cu", 2.07]], "Mg_at_the_top": {"height_A": 0.54, "neighbours_A": {"Cu": [2.34, 2.44, 2.53, 2.67, 2.67, 2.81, 2.88, 2.9, 2.94]}, "next_atom_beyond_those_A": 3.01, "Voronoi_volume_A3": 14.9, "Bader_charge_e": 1.58}, "top_over_its_two_ends_eV": {"r²SCAN": [0.58, 0.3]}, "top_over_the_lowest_form_eV": {"r²SCAN": 1.33}}], "lowest_route_along_[001]": {"hops_in_a_repeat": 13, "repeat_A": {"[001]": 3.58, "[1-20]": 0.0}, "highest_hop": 4, "migration_barrier_eV": {"r²SCAN": 1.19, "PBEsol": 1.22, "RPBE": 1.03}}, "lowest_route_along_[1-20]": {"highest_hop": 5, "migration_barrier_eV": {"r²SCAN": 1.33, "PBEsol": 1.32, "RPBE": 1.15}}}], "result": {"in the perfect crystal": {"carried_in_r²SCAN_by": "Mg in place of Cu, with one Cu vacancy", "activation_energy_eV": {"r²SCAN": 1.79, "PBEsol": 1.88, "RPBE": 1.54}}, "along [001]": {"carried_in_r²SCAN_by": "Mg in place of Cu, with one Cu vacancy", "activation_energy_eV": {"r²SCAN": 1.33, "PBEsol": 1.39, "RPBE": 1.13}}, "along [1-20]": {"carried_in_r²SCAN_by": "Mg in place of Cu, with one Cu vacancy", "activation_energy_eV": {"r²SCAN": 1.33, "PBEsol": 1.39, "RPBE": 1.13}}, "segregation_energy_eV_negative_if_bound": {"r²SCAN": -0.7, "PBEsol": -0.76, "RPBE": -0.6}, "easiest_top_over_the_lowest_state_in_the_perfect_crystal_eV": {"r²SCAN": 0.64, "PBEsol": 0.62, "RPBE": 0.53}, "easiest_direction_less_the_perfect_crystal_eV": {"r²SCAN": -0.45, "PBEsol": -0.49, "RPBE": -0.41}, "agreement": "The methods agree on the sign. In r²SCAN, PBEsol and RPBE the activation energy is lower along the boundary. They span 0.08 eV, or 16% of the largest.", "with_the_segregation_energy_counted": {"about": "That difference plus the segregation energy is the change in the activation energy of the flux of Mg, while it's dilute and in equilibrium with the perfect crystal. A strongly bound one soon fills its sites, and then gains less.", "easiest_direction_less_the_perfect_crystal_eV": {"r²SCAN": -1.15, "PBEsol": -1.25, "RPBE": -1.01}, "agreement": "The methods agree on the sign. In r²SCAN, PBEsol and RPBE that flux has a lower activation energy along the boundary. They span 0.24 eV, or 19% of the largest."}, "log10_rates": {"about": "The common logarithm of (kT/h) exp(−E/kT), per second, with that activation energy as E. The prefactor is assumed, and entropies and correlation are left out, so it may be off by a few powers of ten.", "at_100_C": {"easiest direction": {"r²SCAN": -5.1, "PBEsol": -5.9, "RPBE": -2.4, "spread": 3.5}, "perfect crystal": {"r²SCAN": -11.3, "PBEsol": -12.5, "RPBE": -7.9, "spread": 4.6}}, "at_400_C": {"easiest direction": {"r²SCAN": 3.2, "PBEsol": 2.7, "RPBE": 4.7, "spread": 2.0}, "perfect crystal": {"r²SCAN": -0.3, "PBEsol": -0.9, "RPBE": 1.6, "spread": 2.5}}}}, "structures": {"of": "Mg in place of Cu, with one Cu vacancy, at the boundary, relaxed in r²SCAN", "cell_A": [[10.727, 0.0, 0.0], [3.5757, 7.9954, 0.0], [0.0, 0.0, 24.6857]], "boundary_at_z_A": 12.34, "symbols": "Cu Cu Cu Cu Cu Cu Cu Cu Cu Cu Cu Cu Cu Cu Cu Cu Cu Cu Cu Cu Cu Cu Cu Cu Cu Cu Cu Cu Cu Cu Cu Cu Cu Cu Cu Cu Cu Cu Cu Cu Cu Cu Cu Cu Cu Cu Cu Cu Cu Cu Cu Cu Cu Cu Cu Cu Cu Cu Cu Cu Cu Cu Cu Cu Cu Cu Cu Cu Cu Cu Cu Cu Cu Cu Cu Cu Cu Cu Cu Cu Cu Cu Cu Cu Cu Cu Cu Cu Cu Cu Cu Cu Cu Cu Cu Cu Cu Cu Cu Cu Cu Cu Cu Cu Cu Cu Cu Cu Cu Cu Cu Cu Cu Cu Cu Cu Cu Cu Cu Cu Cu Cu Cu Cu Cu Cu Cu Cu Cu Cu Cu Cu Cu Cu Cu Cu Cu Cu Cu Cu Cu Cu Cu Cu Cu Cu Cu Cu Cu Cu Cu Cu Cu Cu Cu Cu Cu Cu Cu Cu Cu Cu Cu Cu Cu Cu Cu Cu Cu Cu Cu Cu Cu Cu Cu Cu Cu Cu Mg", "lowest_form_A": [[-0.89, 3.9, 0.0], [0.89, 2.36, 1.13], [2.68, 0.77, 1.67], [2.68, 0.77, 23.01], [0.89, 2.36, 23.55], [2.68, 3.9, 0.0], [4.47, 2.36, 1.13], [6.26, 0.77, 1.67], [6.26, 0.77, 23.01], [4.47, 2.36, 23.55], [0.89, 7.9, 0.0], [2.68, 6.36, 1.13], [4.47, 4.77, 1.67], [4.47, 4.77, 23.01], [2.68, 6.36, 23.55], [6.26, 3.9, 0.0], [8.04, 2.36, 1.13], [9.83, 0.77, 1.67], [9.83, 0.77, 23.01], [8.04, 2.36, 23.55], [4.47, 7.9, 0.0], [6.26, 6.36, 1.13], [8.04, 4.77, 1.67], [8.04, 4.77, 23.01], [6.26, 6.36, 23.55], [8.04, 7.9, 0.0], [9.83, 6.36, 1.13], [11.62, 4.77, 1.67], [11.62, 4.77, 23.01], [9.83, 6.36, 23.55], [-0.89, 3.21, 2.57], [0.89, 1.57, 3.41], [0.89, 3.99, 4.18], [-0.88, 2.4, 5.0], [0.89, 0.79, 5.8], [0.9, 3.2, 6.61], [2.65, 1.6, 7.43], [0.9, 0.0, 8.23], [0.89, 2.4, 9.1], [2.6, 0.8, 9.89], [-0.85, 3.21, 10.75], [2.9, -0.11, 12.34], [0.92, -0.76, 13.86], [-0.85, 3.21, 13.93], [2.6, 0.8, 14.79], [0.89, 2.4, 15.58], [0.9, 0.0, 16.45], [2.65, 1.6, 17.26], [0.9, 3.2, 18.07], [0.89, 0.79, 18.89], [-0.88, 2.4, 19.69], [0.89, 3.99, 20.51], [0.89, 1.57, 21.28], [-0.89, 3.21, 22.11], [2.68, 3.21, 2.57], [4.47, 1.57, 3.41], [4.46, 3.99, 4.17], [2.67, 2.39, 4.99], [4.45, 0.8, 5.8], [4.45, 3.19, 6.58], [6.26, 1.6, 7.39], [4.44, 0.02, 8.19], [4.44, 2.42, 8.96], [6.25, 0.8, 9.77], [2.63, 3.22, 10.76], [4.46, 1.62, 11.21], [6.23, 0.07, 12.34], [4.46, 1.63, 13.47], [2.63, 3.22, 13.92], [6.25, 0.8, 14.91], [4.44, 2.42, 15.72], [4.44, 0.02, 16.5], [6.26, 1.6, 17.29], [4.45, 3.19, 18.1], [4.46, 0.8, 18.89], [2.67, 2.4, 19.69], [4.47, 3.99, 20.52], [4.47, 1.57, 21.27], [2.68, 3.21, 22.11], [0.89, 7.21, 2.57], [2.68, 5.57, 3.41], [2.68, 7.99, 4.16], [0.9, 6.4, 4.98], [2.68, 4.79, 5.8], [2.69, 7.2, 6.57], [4.46, 5.59, 7.39], [2.66, 4.0, 8.23], [2.7, 6.44, 8.95], [4.47, 4.77, 9.79], [0.86, 7.2, 10.62], [2.7, 5.64, 11.2], [4.48, 4.08, 12.34], [2.7, 5.64, 13.48], [0.86, 7.2, 14.07], [4.47, 4.77, 14.89], [2.7, 6.44, 15.73], [2.66, 4.0, 16.45], [4.46, 5.59, 17.3], [2.69, 7.2, 18.11], [2.68, 4.79, 18.88], [0.9, 6.4, 19.71], [2.68, 7.99, 20.52], [2.68, 5.57, 21.27], [0.89, 7.21, 22.12], [6.26, 3.21, 2.57], [8.05, 1.58, 3.41], [8.05, 3.99, 4.18], [6.26, 2.4, 4.99], [8.06, 0.8, 5.8], [8.06, 3.2, 6.58], [9.87, 1.59, 7.43], [8.07, 0.02, 8.2], [8.08, 2.41, 8.96], [9.91, 0.78, 9.9], [6.26, 3.2, 10.67], [8.05, 1.62, 11.21], [9.64, -0.09, 12.34], [8.05, 1.62, 13.47], [6.26, 3.2, 14.02], [9.92, 0.78, 14.78], [8.07, 2.41, 15.72], [8.07, 0.02, 16.48], [9.86, 1.6, 17.25], [8.06, 3.2, 18.1], [8.06, 0.8, 18.88], [6.26, 2.4, 19.7], [8.05, 3.99, 20.51], [8.05, 1.58, 21.27], [6.26, 3.21, 22.11], [4.47, 7.2, 2.56], [6.26, 5.57, 3.41], [6.25, 7.99, 4.16], [4.47, 6.39, 4.98], [6.25, 4.78, 5.8], [6.24, 7.2, 6.57], [8.04, 5.6, 7.38], [6.25, 3.99, 8.2], [6.24, 6.42, 8.96], [8.05, 4.76, 9.77], [4.49, 7.24, 10.82], [6.29, 5.59, 11.21], [8.04, 4.05, 12.34], [6.29, 5.59, 13.48], [8.05, 4.76, 14.92], [6.24, 6.42, 15.73], [6.25, 3.99, 16.48], [8.04, 5.6, 17.3], [6.24, 7.2, 18.12], [6.25, 4.78, 18.89], [4.47, 6.39, 19.71], [6.25, 7.99, 20.52], [6.26, 5.57, 21.27], [4.47, 7.2, 22.12], [8.05, 7.21, 2.57], [9.83, 5.57, 3.41], [9.83, 8.0, 4.17], [8.04, 6.4, 4.98], [9.84, 4.8, 5.81], [9.83, 7.21, 6.56], [11.63, 5.61, 7.38], [9.85, 3.99, 8.22], [9.83, 6.42, 8.92], [11.61, 4.8, 9.79], [8.05, 7.21, 10.58], [9.78, 5.65, 11.2], [11.6, 4.34, 12.34], [9.79, 5.65, 13.48], [8.05, 7.21, 14.11], [11.61, 4.8, 14.89], [9.83, 6.42, 15.77], [9.85, 3.99, 16.47], [11.63, 5.61, 17.3], [9.83, 7.21, 18.12], [9.84, 4.8, 18.88], [8.04, 6.4, 19.71], [9.83, 8.0, 20.52], [9.83, 5.57, 21.27], [8.05, 7.21, 22.12], [0.91, 1.65, 12.34]], "top_of_the_easiest_route_A": [[-0.89, 3.9, 0.0], [0.89, 2.36, 1.13], [2.68, 0.77, 1.67], [2.68, 0.77, 23.01], [0.89, 2.36, 23.55], [2.68, 3.9, 0.0], [4.47, 2.36, 1.13], [6.26, 0.77, 1.67], [6.26, 0.77, 23.01], [4.47, 2.36, 23.55], [0.89, 7.9, 0.0], [2.68, 6.36, 1.13], [4.47, 4.77, 1.67], [4.47, 4.77, 23.01], [2.68, 6.36, 23.55], [6.26, 3.9, 0.0], [8.04, 2.36, 1.13], [9.83, 0.77, 1.67], [9.83, 0.77, 23.01], [8.04, 2.36, 23.55], [4.47, 7.9, 0.0], [6.26, 6.36, 1.13], [8.04, 4.77, 1.67], [8.04, 4.77, 23.01], [6.26, 6.36, 23.55], [8.04, 7.9, 0.0], [9.83, 6.36, 1.13], [11.62, 4.77, 1.67], [11.62, 4.77, 23.01], [9.83, 6.36, 23.55], [-0.89, 3.2, 2.56], [0.9, 1.56, 3.41], [0.89, 3.97, 4.16], [-0.9, 2.36, 4.97], [0.9, 0.76, 5.79], [0.89, 3.16, 6.55], [2.72, 1.53, 7.38], [0.9, -0.02, 8.17], [0.91, 2.37, 8.88], [2.64, 0.75, 9.82], [0.65, 1.83, 11.16], [2.65, 0.08, 12.33], [0.94, 1.67, 13.43], [-0.92, 3.27, 13.78], [2.67, 0.8, 14.92], [0.86, 2.45, 15.71], [0.86, 0.04, 16.5], [2.66, 1.62, 17.3], [0.87, 3.21, 18.11], [0.87, 0.81, 18.89], [-0.91, 2.41, 19.7], [0.88, 4.0, 20.52], [0.89, 1.58, 21.28], [-0.9, 3.21, 22.12], [2.68, 3.2, 2.57], [4.48, 1.56, 3.41], [4.48, 3.97, 4.15], [2.69, 2.36, 4.97], [4.49, 0.74, 5.8], [4.5, 3.14, 6.54], [6.27, 1.52, 7.39], [4.5, -0.06, 8.26], [4.52, 2.34, 8.96], [6.35, 0.72, 9.87], [2.72, 3.14, 10.64], [4.48, 1.51, 11.2], [6.21, 0.08, 12.36], [4.45, 1.65, 13.47], [2.74, 3.24, 14.14], [6.25, 0.8, 14.88], [4.47, 2.43, 15.77], [4.47, 0.02, 16.49], [6.27, 1.62, 17.29], [4.46, 3.23, 18.12], [4.47, 0.82, 18.89], [2.67, 2.41, 19.71], [4.46, 4.01, 20.52], [4.47, 1.58, 21.28], [2.68, 3.21, 22.12], [0.89, 7.19, 2.56], [2.68, 5.56, 3.4], [2.68, 7.97, 4.16], [0.89, 6.36, 4.97], [2.7, 4.76, 5.76], [2.68, 7.16, 6.55], [4.49, 5.56, 7.35], [2.76, 3.91, 8.12], [2.74, 6.37, 8.91], [4.5, 4.71, 9.76], [0.84, 7.1, 10.8], [2.74, 5.6, 11.2], [4.44, 4.04, 12.35], [2.72, 5.69, 13.48], [0.9, 7.26, 13.97], [4.45, 4.83, 14.96], [2.65, 6.47, 15.74], [2.65, 4.03, 16.52], [4.45, 5.63, 17.33], [2.66, 7.22, 18.13], [2.66, 4.81, 18.9], [0.88, 6.41, 19.71], [2.67, 8.0, 20.53], [2.67, 5.58, 21.28], [0.89, 7.21, 22.12], [6.26, 3.2, 2.56], [8.05, 1.55, 3.4], [8.05, 3.96, 4.16], [6.27, 2.36, 4.97], [8.04, 0.75, 5.79], [8.05, 3.16, 6.58], [9.81, 1.55, 7.38], [8.03, -0.09, 8.2], [8.02, 2.34, 8.96], [9.76, 0.68, 9.75], [6.31, 3.09, 10.77], [8.84, 2.34, 11.22], [9.82, 0.13, 12.32], [7.92, 1.66, 13.28], [6.19, 3.26, 14.08], [9.78, 0.87, 14.82], [8.03, 2.45, 15.65], [8.03, 0.04, 16.47], [9.8, 1.62, 17.27], [8.04, 3.22, 18.09], [8.04, 0.81, 18.89], [6.26, 2.42, 19.7], [8.04, 4.0, 20.52], [8.04, 1.58, 21.28], [6.26, 3.22, 22.12], [4.47, 7.2, 2.56], [6.27, 5.56, 3.4], [6.27, 7.97, 4.16], [4.48, 6.37, 4.96], [6.27, 4.76, 5.77], [6.28, 7.16, 6.57], [8.05, 5.55, 7.4], [6.23, 3.93, 8.15], [6.23, 6.4, 8.95], [7.89, 4.7, 9.74], [4.44, 7.27, 10.67], [6.17, 5.63, 11.22], [7.8, 4.21, 12.47], [6.15, 5.71, 13.5], [4.43, 7.3, 14.06], [8.04, 4.84, 14.88], [6.24, 6.45, 15.77], [6.26, 4.03, 16.51], [8.05, 5.62, 17.3], [6.25, 7.23, 18.13], [6.26, 4.82, 18.9], [4.46, 6.41, 19.72], [6.25, 8.01, 20.52], [6.26, 5.58, 21.28], [4.47, 7.21, 22.12], [8.05, 7.2, 2.56], [9.83, 5.55, 3.4], [9.84, 7.96, 4.16], [8.05, 6.36, 4.97], [9.82, 4.75, 5.79], [9.83, 7.14, 6.58], [11.63, 5.54, 7.35], [9.82, 3.95, 8.25], [9.85, 6.32, 9.03], [11.82, 4.73, 9.65], [8.12, 7.06, 10.74], [9.82, 5.74, 13.38], [11.94, 4.01, 12.43], [8.0, 7.24, 14.01], [11.59, 4.81, 14.86], [9.83, 6.44, 15.71], [9.81, 4.02, 16.44], [11.6, 5.62, 17.29], [9.83, 7.22, 18.11], [9.82, 4.81, 18.89], [8.04, 6.42, 19.71], [9.83, 8.01, 20.52], [9.83, 5.58, 21.28], [8.04, 7.21, 22.12], [-0.81, 4.74, 11.13]]}, "notes_on_the_results": {"doubts": ["For Mg as an interstitial, or on a site beside an interstitial Cu atom, at the boundary: its highest hop along [001] moves 3 atoms at once, by 6.8 Å in all, in a cell only 8.8 Å wide, so its barrier may depend on that width."]}, "run_times": ["search for forms and paths on the learned potential PET-MAD, 20 runs (107 to 181 atoms): 3 to 4,138 s each on 8 vCPUs (AMD EPYC, AMD EPYC 9755, Intel Xeon).", "search for forms and paths on the learned potential PET-MAD, 3 runs (179 to 181 atoms): 117 to 4,618 s each on 16 vCPUs (AMD EPYC, AMD EPYC 9755).", "force constants on the learned potential PET-MAD, from which DFT's optimiser starts, 19 runs (179 to 181 atoms): 60 to 363 s each on 8 vCPUs (AMD EPYC, AMD EPYC 9755, Intel Xeon).", "r²SCAN relaxations of forms, paths and saddles in the DFT code, 23 runs (179 to 181 atoms): 10 to 137 s each on one H100.", "r²SCAN single point, with a search for lower electronic states, in the DFT code, 22 runs (107 to 181 atoms): 37 to 85 s each on one H100.", "PBEsol stresses of the perfect crystal, for its lattice, in the DFT code (1 atoms): 4 s on 16 vCPUs (AMD EPYC).", "PBEsol single point, with a search for lower electronic states, in the DFT code, 9 runs (179 to 181 atoms): 29 to 38 s each on one H100.", "RPBE stresses of the perfect crystal, for its lattice, in the DFT code (1 atoms): 5 s on 16 vCPUs (AMD EPYC).", "RPBE single point, with a search for lower electronic states, in the DFT code, 9 runs (179 to 181 atoms): 30 to 42 s each on one H100.", "r²SCAN single point, with a search for lower electronic states, in the DFT code, 2 runs (108 to 180 atoms): 371 to 819 s each on 16 vCPUs (AMD EPYC).", "PBEsol single point, with a search for lower electronic states, in the DFT code (180 atoms): 609 s on 16 vCPUs (AMD EPYC).", "RPBE single point, with a search for lower electronic states, in the DFT code (180 atoms): 500 s on 16 vCPUs (AMD EPYC).", "r²SCAN relaxations of forms, paths and saddles in the DFT code, 5 runs (107 to 108 atoms): 139 to 314 s each on 8 vCPUs (AMD EPYC, AMD EPYC 9755, Intel Xeon).", "PBEsol single point, with a search for lower electronic states, in the DFT code, 4 runs (107 to 108 atoms): 311 to 747 s each on 8 vCPUs (AMD EPYC, AMD EPYC 9755).", "RPBE single point, with a search for lower electronic states, in the DFT code, 4 runs (107 to 108 atoms): 339 to 674 s each on 8 vCPUs (AMD EPYC, AMD EPYC 9755)."]}